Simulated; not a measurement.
{"property": "migration barrier of a dopant or an impurity", "host": "GaSb", "host_structure": "zinc-blende", "guest": "Te", "defect": "Te on a site of Sb, paired with a vacancy of Sb", "charge": -2, "method": "r²SCAN, with plane waves and PAW, in a periodic supercell.", "migration_barrier_eV": null, "no_result": "In a supercell of 64 sites, the r²SCAN search found no endless path between compact forms of the defect, which doesn't show that the guest is immobile. It met forms in which the defect had broken up or the host had changed far from it, which it doesn't follow, the lowest at +2.17 eV from the lowest compact one.", "warnings_in_any_run_including_those_set_aside": {"cutoff_below_recommended": "The cutoff of 420 eV is below the recommended 500 eV.", "lost_moment": "An atom or the cell lost its initial magnetic moment."}, "run_times": ["a first look at one charge, with several r²SCAN relaxations side by side, in the DFT code (63 atoms): 775 s on 16 vCPUs (AMD EPYC).", "a stretch of the search, which is many r²SCAN relaxations and elastic bands, in the DFT code (63 atoms): 2,440 s on 16 vCPUs (AMD EPYC)."]}